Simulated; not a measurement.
{"reaction": "HfCp2Cl2 + cyclo[CH2SiH2CH2SiH2] → Hf(CH2SiH2CH2SiH2Cl)Cp2Cl", "site": "cyclo[CH2SiH2CH2SiH2] stands for a carbosilane ring of two Si. The surface is a low-k SiOCH.", "what": "Exchange, which opens the ring. It breaks Hf–Cl and Si–C, and makes Hf–C and Si–Cl.", "abbreviations": {"Cp": "cyclopentadienyl, C5H5"}, "about": "In area-selective deposition, unwanted growth often starts at a few sites or flaws of the surface that should stay bare. This is one first reaction at such a site, of a precursor, a fragment of one, an inhibitor, a co-reactant or a by-product. The second reactant is a small molecule that stands for one site of a surface, and its other groups only cap the bonds that would go on into the solid. It's free in the gas, so it lacks the solid's stiffness, crowding and neighbouring sites, and a cap that bends round and binds can set a value or a trend. Each molecule is taken as a monomer, though some dimerise, as many of Al's do. The entropies and rates are those of two free molecules, so they don't give a chance of sticking to a surface. The reaction was listed by rule, so the same pair may react faster in another way, and its molecules may never have been made. A complex may be held by a cap, and needn't be the lowest. Formulas show which atoms were joined at the start, and no multiple bonds.", "method": {"program": "PySCF 2.15.1, in Gaussian basis sets with density fitting. Elements beyond Kr have scalar-relativistic core potentials, and lighter ones no relativity.", "search": "The learned potential OrbMol-v2 searched each molecule's shapes, conformers and spins. It sought the path from random guesses with the bonds half made, and by drawing the free molecules together, and followed each saddle down on both sides. Isomers of one complex are taken to interconvert freely.", "structures": "The lowest few forms of each molecule and the lowest path's saddles were relaxed in ωB97X-D3(BJ), in def2-TZVP with def2-SVP on C and H. So were that path's intermediates, and the reactants' complex and the deepest one where the potential binds them by over 34 kJ/mol, in one whole spin. That functional also gave the harmonic vibrations (by finite differences), the dipoles, the Mayer bond orders and the Hirshfeld charges, whose free atoms are spherical, spin-restricted Hartree–Fock ones.", "energies": "Single points on those structures in def2-TZVPD, with no counterpoise correction. ωB97M-V is the main method, and each molecule has the spin that is lowest in it. Open shells are unrestricted, and so is a singlet saddle, pair's complex or molecule with a partly filled d shell, where ωB97X-D3(BJ) finds that lower. Those states were tested for stability only in that functional, from which the others start. The d⁰ molecules of Cr, Ru and Os were tested too, unless a doubt says otherwise, but are taken as open shells only where all four functionals prefer that by 8 kJ/mol or more, since exact exchange favours it. Other singlet molecules are restricted and untested. r²SCAN has no exact exchange, and usually puts barriers too low. Spin–orbit coupling is left out, but for the levels of free O, OH and halogen atoms, which are from separate first-order PBE0 runs in our DFT code.", "thermal_terms": "Ideal gases at 1 bar, of rigid rotors with unscaled harmonic vibrations, each in one conformer. The entropy of modes under about 100 cm⁻¹ is damped by Grimme's formula. All the methods share these terms.", "rates": "Transition-state theory from the free reactants over each saddle, with Eckart's tunnelling. That is in series with their meeting, as hard spheres 5 Å across, and with the products' parting, by detailed balance with such a meeting (or for a single product, with its falling apart at kT/h). They're forward rates, in the limit of high pressure, with any complex in a steady state. An error of 10 kJ/mol changes one eightfold at 300 °C. The shared entropies' error can be tenfold too, and isn't in the spread.", "starts": "The second search also started from saddles that further searches had found on the potential, mostly by starting from the same molecule's at other sites."}, "known_errors": ["Against measurements on small molecules, ωB97M-V missed three of our five marks. Its reaction enthalpies are off by 7 kJ/mol on average (8%) in 27 cases with no transition metal, which passed, and by 20 (24%) in 14 with one, which missed. Its 16 rates of abstraction are off threefold on average, which passed. Its 12 other rates are off twentyfold, and their changes between like cases by 106%, which missed. The worst are its only two of transition metals: Ti(NMe2)4 with NH3 is ten million times too slow, for no known reason, and Fe(CO)4 with H2, which changes spin, 20,000 times too fast. Its 20 activation energies are off by 7 kJ/mol (42%), which missed. In that order CCSD(T), which lacks that Ti case, is off by 6%, 16%, elevenfold, eightfold and 21%. Four more cases have no calculated rate. Nearly all the rates are of silanes and germanes, and none is of Mo, W, Ru, Rh or Ir, nor of an exchange between centres, a silylation, an addition to an oxo or a transfer of O.", "In 47 random cases with a rate, most of them small, a separate search from other random starts gave one over ten times higher in 1 (2%), by 300,000 times, and over ten times lower in 2.", "DFT refines only the potential's lowest saddle for a stage, unless that fails. ", "No site's model was checked against a measurement on a surface. So a small difference between two sites may be chance."], "molecules": {"HfCp2Cl2": {"spin": "singlet", "reacting_bonds": ["Hf–Cl 2.41 Å, order 1.03"], "charges_e": ["Hf +0.51"], "dipole_D": 4.73, "symmetry_number": 2}, "cyclo[CH2SiH2CH2SiH2]": {"spin": "singlet", "reacting_bonds": ["Si–C 1.89 Å, order 1.03"], "charges_e": ["Si +0.34"], "dipole_D": 0.4, "symmetry_number": 2}, "Hf(CH2SiH2CH2SiH2Cl)Cp2Cl": {"spin": "singlet", "reacting_bonds": ["Hf–C 2.26 Å, order 0.97", "Si–Cl 2.07 Å, order 1.08"], "charges_e": ["Hf +0.53", "Si +0.33"], "dipole_D": 4.91, "symmetry_number": 1}}, "the_parted_bond_in_the_product": "Hf–Cl 5.69 Å, order 0.00", "reaction_enthalpy_at_298_K_kJ_mol": {"ωB97M-V": -16.6, "PW6B95-D3(BJ)": -11.3, "PBE0-D3(BJ)": -13.0, "r²SCAN-D4": -8.2, "range": "8.4 kJ/mol, 68% of their mean size", "signs": "agree"}, "of_which_zero_point_kJ_mol": 5.9, "reaction_entropy_at_298_K_J_mol_K": -174.5, "ωB97M-V_reaction_free_energy_at_1_bar_kJ_mol": {"100 °C": 49.5, "200 °C": 68.4, "300 °C": 87.3, "400 °C": 106.2}, "paths": [{"whole_spin": "singlet", "tries": 198, "path": "The lowest that one search found. A lower one may exist.", "another_search": "Those tries were in two searches, and the other's path is 2.1 powers of ten slower at 300 °C in ωB97M-V.", "stages": [{"imaginary_mode_cm-1": "89i", "enthalpy_over_the_free_reactants_at_298_K_kJ_mol": {"ωB97M-V": 132.5, "PW6B95-D3(BJ)": 118.4, "PBE0-D3(BJ)": 120.4, "r²SCAN-D4": 131.1, "range": "14.1 kJ/mol, 11% of their mean size", "signs": "agree"}, "of_which_zero_point_kJ_mol": 6.5, "entropy_at_298_K_J_mol_K": -195.6, "parting": ["Hf–Cl 4.09 Å, order 0.09", "Si–C 1.99 Å, order 0.84"], "forming": ["Hf–C 3.26 Å, order 0.15", "Si–Cl 2.29 Å, order 0.80"], "other_bonds_between_the_two": ["Hf–Si 3.22 Å, order 0.23", "Hf–H 1.88 Å, order 0.41"], "charge_on_the_first_reactants_atoms_e": 0.14, "structure_Å": "Hf 0.00 0.00 0.00; C -0.22 0.02 -2.46; H -1.16 -0.29 -2.91; C 0.13 1.34 -2.11; H -0.51 2.21 -2.23; C 1.45 1.31 -1.57; H 2.00 2.18 -1.20; C 1.92 -0.02 -1.60; H 2.88 -0.37 -1.24; C 0.87 -0.84 -2.12; H 0.93 -1.91 -2.28; C -2.24 -0.12 1.09; H -2.67 0.78 1.53; C -1.42 -1.07 1.74; H -1.08 -1.03 2.77; C -1.09 -2.08 0.79; H -0.45 -2.94 0.99; C -1.69 -1.74 -0.44; H -1.63 -2.32 -1.36; C -2.39 -0.51 -0.26; H -2.95 0.04 -1.02; Cl -2.46 3.22 -0.57; Cl 1.76 -0.83 1.43; C 1.19 2.62 1.54; H 1.82 3.52 1.47; H 1.84 1.75 1.35; Si -0.46 3.14 0.56; H 0.13 3.99 -0.51; H -0.85 1.63 0.36; C -1.10 3.76 2.22; H -0.78 4.82 2.30; H -2.17 3.70 2.41; Si 0.16 2.67 3.09; H -0.44 1.33 3.36; H 0.76 3.17 4.35"}]}], "rates": {"°C": [100, 200, 300, 400], "log10_rate_constant_cm3_per_molecule_and_s": {"ωB97M-V": [-35.3, -31.3, -28.6, -26.8], "PW6B95-D3(BJ)": [-33.3, -29.7, -27.3, -25.7], "PBE0-D3(BJ)": [-33.6, -29.9, -27.5, -25.8], "r²SCAN-D4": [-35.1, -31.1, -28.5, -26.6], "range": [2.0, 1.6, 1.3, 1.1]}, "ωB97M-V_log10_chance_per_collision": [-25.7, -21.7, -19.1, -17.3], "ωB97M-V_limited_at_300_°C_by": "a saddle", "ωB97M-V_tunnelling_factor_at_the_highest_saddle": [1.0, 1.0, 1.0, 1.0]}, "doubts": ["Some of these results are doubtful; see the notes after them."], "notes_on_the_results": {"doubts": ["The highest saddle is also held by another of the model's groups (Hf–H 1.88 Å, order 0.41). Unless that is a neighbouring group of the site itself, a surface may not offer it, so the saddle may lie too low."]}, "run_times": ["search over shapes, conformers and spins, with the learned potential OrbMol-v2, 2 runs (12 to 23 atoms): 24 to 182 s each on 4 vCPUs (AMD EPYC).", "ωB97X-D3(BJ) relaxations and vibrations, and single points in four functionals, in PySCF (23 atoms): 2,091 s on 16 vCPUs (AMD EPYC).", "ωB97X-D3(BJ) relaxations and vibrations, and single points in four functionals, in PySCF (12 atoms): 348 s on 4 vCPUs (AMD EPYC).", "search over shapes, conformers and spins, with the learned potential OrbMol-v2 (35 atoms): 494 s on 16 vCPUs (AMD EPYC).", "ωB97X-D3(BJ) relaxations and vibrations, and single points in four functionals, in PySCF (35 atoms): 7,455 s on 32 vCPUs (AMD EPYC).", "search for a reaction's path, with the learned potential OrbMol-v2, 2 runs (35 atoms): 1,621 to 1,973 s each on 16 vCPUs (Intel Xeon).", "ωB97X-D3(BJ) saddle search and vibrations, and single points in four functionals, in PySCF, 2 runs (35 atoms): 5,240 to 5,581 s each on 32 vCPUs (AMD EPYC, Intel Xeon)."]}